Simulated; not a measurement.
{"material": "I4/mmm VNi₃(001) on I4₁/amd TiO₂(112)", "family": "metals on semiconductors and insulators", "design": {"substrate": "TiO2 I4_1/amd", "film": "VNi3", "fit": 1}, "method": "One abrupt interface between two stoichiometric slabs in vacuum, at 0 K, with the film strained to the substrate. Indices are on the axes of each space group's standard setting. Each crystal was relaxed beforehand in r²SCAN+rVV10 in VASP. The learned potential PET-MAD ranked its faces and endings, and with D3 chose the arrangement, and but for magnetic metals and some other magnets set the film's thinning and inner displacements and each slab's far face, which DFT holds as they are. r²SCAN+rVV10 in our DFT code (PAW, 480 eV, dipole correction) relaxed up to 6 Å on each side of the interface, and the same atoms of each slab alone, for up to three pairs of endings. The values are those of the pair with the highest work of separation less the cost of its two cuts, which is the potential's less what the bare slabs gain in DFT. Band edges are those of the unstrained bulk crystals in HSE06, plus any spin–orbit shift from r²SCAN in VASP, lined up by the atoms' potentials in each slab's middle, and followed to the interface along any field there.", "check_against_measurements": {"summary": "The barriers were compared with published measurements on 249 pairs, whatever face was measured and with a pair's two barriers related by its measured gap, and were 0.45 eV off for electrons and 0.53 for holes (root mean square), with the largest misses on wide gaps. Their differences between two substrates under one metal beat predicting none, though for electrons only narrowly without the gaps of over 5 eV, but those between two metals on one substrate didn't: they were 0.44 eV off against 0.38, though 70% of those measured at 0.2 eV or more had the right sign. The works were compared with those of 62 pairs, mostly from liquid drops on ceramics or glass and then raised by 28% (the median by which the solid metals' calculated surface energies exceed their liquids' measured surface tensions), and were 0.76 J/m² too high on average, most of all on nitrides, SiC and diamond, and their differences were worse than predicting none (1.04 against 0.54 J/m²). The dipole is unchecked. Where two metals' barriers were calculated to differ by 0.65 eV or more, the measured difference was typically a third of that, so a ranking of metals is the calculation's, and may not hold in real contacts. The 25 electron barriers that were calculated at 0.6 eV or less, with 1.5 eV or more for holes, were 0.5 eV too low on average. About a fifth of the library was added after this comparison: most of its magnets, ordered alloys and semimetals, every crystal of over 24 atoms, and those with Pr, Nd or a noble gas. Eleven electron barriers with those metals, seven of them Cr's, were then 0.77 eV off, or 0.43 without Cr on BN, which was 2.2 eV too low. Three more were stopped unfinished.", "properties": {"electron barrier": {"bar": "missed, with an error in a change of substrate of 0.63 eV, against a bar of 0.40 and 1.31 for predicting no change", "least_change_taken_as_resolved": "0.65 eV"}, "hole barrier": {"bar": "missed, with an error in a change of substrate of 0.80 eV, against a bar of 0.40 and 1.71 for predicting no change", "least_change_taken_as_resolved": "0.8 eV"}}, "failed": {"a barrier's change between two metals on one substrate": "an error of 0.44 eV, against a bar of 0.40 and 0.38 for predicting no change", "work of separation": "an error in a change of 1.04 J/m², against a bar of 0.45 and 0.54 for predicting no change"}}, "known_limit": "Against measurements of liquid metals on crystals with a gap, this method's works of separation did worse than predicting no change. They are those of ideal, clean faces, and can be many times the measured ones, above all on diamond, SiC and nitrides. Our DFT code often warns that a k-mesh, which is shifted off Γ, lacks the crystal's symmetry. For 107 bulk crystals with that warning, the HSE06 gaps were within 0.1 eV of VASP's. Its effect on the slabs is untested.", "warnings": ["Nothing tests how far the two crystals would react in time, or whether this interface could be grown. Other faces, endings or oxygen contents can give very different values."], "caution": "Some of these results are doubtful; see the notes after them.", "substrate": {"formula": "TiO2", "space_group": "I4_1/amd", "lattice_lengths_A": [3.785, 3.785, 9.516], "face": "(112)", "cells_in_the_ending": 1, "outer_planes_before_relaxing": "O₂, Ti₂ at 1.0 Å, O₂ at 1.9 Å, O₂ at 2.3 Å", "on_the_relaxed_bare_face": "each element's outermost atom lies at a depth of 0.0 Å for O and 1.0 Å for Ti", "hse06_gap_eV": 3.59, "r2scan_rvv10_gap_without_spin_orbit_coupling_eV": 2.48, "spin_orbit_coupling_included": false, "bare_ionisation_energy_eV": 8.77, "bare_electron_affinity_eV": 5.18}, "film": {"formula": "VNi3", "space_group": "I4/mmm", "lattice_lengths_A": [3.484, 3.484, 7.109], "face": "(001)", "cells_in_the_ending": 1, "outer_planes_before_relaxing": "VNi, Ni₂ at 1.8 Å", "on_the_relaxed_bare_face": "each element's outermost atom lies at a depth of 0.0 Å for V and 0.1 Å for Ni", "note": "The lattice lengths are the unstrained crystal's, and the bare levels the strained film's.", "bare_work_function_eV": 4.78}, "fit": "5 cells of VNi₃(001) on 2 of TiO₂(112), with [2-10] along [3-1-1], in 58.5 Å² and 176 atoms; the film is strained by −0.9% and −2.8% in the plane and +1.9% along its normal", "values": {"electron_barrier_eV": 0.23, "hole_barrier_eV": 3.37, "work_of_separation_J_per_m2": 1.88, "shortest_distance_across_A": 1.81, "interface_dipole_eV": -0.62}, "standard_errors": {"electron_barrier_eV": 0.2, "hole_barrier_eV": 0.2, "interface_dipole_eV": 0.2}, "definitions": {"electron_barrier_eV": "The substrate's conduction edge less the Fermi level.", "hole_barrier_eV": "The Fermi level less the substrate's valence edge.", "work_of_separation_J_per_m2": "The energy to part the interface into two relaxed slabs, with the film still strained.", "shortest_distance_across_A": "The shortest distance between an atom of the substrate and one of the film.", "interface_dipole_eV": "How far joining raises the film's levels against the substrate's, from where a common vacuum level puts them.", "standard_errors": "Rough allowances for tied endings, a field in a slab, charge in r²SCAN's bands or a semimetal's gap on the k-mesh. They aren't statistical, and leave out the method's own error."}, "search": ["the learned potential PET-MAD, with D3's dispersion, relaxed 32 placings of 2 pairs of endings, and has a work of separation of 1.98 J/m² for this one", "TiO₂ ends, before relaxing and in one cell of its face, in O₂, Ti₂ at 1.0 Å, O₂ at 1.9 Å, O₂ at 2.3 Å", "VNi₃ ends, before relaxing and in one cell of its face, in VNi, Ni₂ at 1.8 Å"], "other_endings": ["in the same DFT with VNi₃ ending in Ni₂, VNi at 1.8 Å, which ranks 0.42 J/m² behind: electron barrier 0.21 eV, hole barrier 3.38 eV, dipole −0.79 eV and work of separation 1.46 J/m², with a bare work function of 4.60 eV for VNi₃ and Ni–O nearest across (its joined cell's furthest atom, of Ti, moved 0.17 Å; less sure, for charge in r²SCAN's own bands)"], "bonding": "shortest distance across 1.81 Å (V–O, the film's atom first); contacts within 1.17 times their covalent radii and 0.7 Å of both atoms' shortest: V–O 12.0 per nm² at 1.81–2.12 Å, Ni–O 5.1 per nm² at 1.85–2.13 Å, Ni–Ti 3.4 per nm² at 2.73–2.83 Å", "structure": {"cell_A": [[5.353, 5.459, 0.0], [-5.353, 5.459, 0.0], [0.0, 0.0, 46.08]], "symbols": "O O Ti Ti O O O O Ti Ti O O O O Ti Ti O O O O Ti Ti O O O O Ti Ti O O O O Ti Ti O O O O Ti Ti O O O O Ti Ti O O O O Ti Ti O O O O Ti Ti O O O O Ti Ti O O O O Ti Ti O O O O Ti Ti O O O O Ti Ti O O O O Ti Ti O O O O Ti Ti O O Ni Ni V Ni Ni Ni V Ni Ni Ni V Ni Ni Ni V Ni Ni Ni V Ni Ni Ni V Ni Ni Ni V Ni Ni Ni V Ni Ni Ni V Ni Ni Ni V Ni Ni Ni V Ni Ni Ni V Ni Ni Ni V Ni Ni Ni V Ni Ni Ni V Ni Ni Ni V Ni Ni Ni V Ni Ni Ni V Ni Ni Ni V Ni Ni Ni V Ni", "substrate_atoms": 96, "positions_from_the_learned_potential_A": [[4.09, 4.95, 6.99], [-0.08, 7.68, 6.99], [-1.13, 6.46, 7.98], [-0.22, 9.19, 7.98], [0.07, 0.15, 8.97], [-1.41, 8.34, 8.97], [1.33, 3.52, 9.23], [-2.67, 6.24, 9.23], [1.42, 5.18, 10.26], [-2.76, 7.91, 10.26], [2.69, 4.19, 11.23], [1.33, 1.46, 11.22], [-1.36, 7.58, 11.61], [0.02, 10.31, 11.61], [-1.34, 9.29, 12.57], [-0.0, 6.56, 12.57], [0.0, 8.29, 13.54], [-1.34, 5.56, 13.54], [-4.01, 6.25, 13.93], [2.68, 3.52, 13.93], [1.34, 2.52, 14.9], [2.68, 5.25, 14.9], [-2.68, 6.98, 15.88], [1.34, 4.25, 15.88], [4.01, 4.94, 16.26], [0.0, 7.67, 16.26], [-1.34, 6.67, 17.24], [0.0, 9.4, 17.24], [0.0, 5.67, 18.21], [-1.34, 8.4, 18.21], [1.34, 3.62, 18.6], [-2.68, 6.35, 18.6], [1.34, 5.35, 19.57], [-2.68, 8.08, 19.57], [2.7, 4.36, 20.52], [1.34, 1.62, 20.56], [-1.37, 7.76, 20.96], [-0.0, 10.5, 20.95], [-1.34, 9.55, 21.87], [-0.04, 6.75, 21.87], [-0.12, 8.49, 22.92], [-1.22, 5.63, 22.92], [-3.97, 6.41, 23.26], [2.58, 3.91, 23.16], [1.51, 2.65, 24.14], [2.66, 5.52, 24.16], [-2.09, 7.31, 24.63], [1.27, 4.43, 25.29], [-1.26, 4.95, 6.99], [-0.08, 2.22, 6.99], [4.23, 6.46, 7.98], [-0.22, 3.73, 7.98], [0.07, 5.61, 8.97], [-1.41, 2.88, 8.97], [1.33, 8.97, 9.23], [2.68, 6.24, 9.23], [-3.93, 5.18, 10.26], [2.59, 7.91, 10.26], [-2.67, 4.19, 11.23], [1.33, 6.92, 11.22], [-1.36, 2.12, 11.61], [0.02, 4.85, 11.61], [-1.34, 3.83, 12.57], [-0.0, 1.1, 12.57], [-0.0, 2.83, 13.54], [4.01, 5.56, 13.54], [1.34, 6.25, 13.93], [-2.68, 3.52, 13.93], [1.34, 7.98, 14.9], [-2.68, 5.25, 14.9], [2.68, 6.98, 15.88], [-4.01, 4.25, 15.88], [-1.34, 4.94, 16.26], [-0.0, 2.21, 16.26], [4.01, 6.67, 17.24], [0.0, 3.94, 17.24], [-0.0, 0.21, 18.21], [-1.34, 2.94, 18.21], [1.34, 9.08, 18.6], [2.68, 6.35, 18.6], [-4.01, 5.35, 19.57], [2.68, 8.08, 19.57], [-2.68, 4.33, 20.58], [1.32, 7.08, 20.57], [-1.34, 2.27, 20.95], [-0.0, 5.01, 20.92], [-1.32, 3.99, 21.9], [0.03, 1.33, 21.91], [0.01, 2.98, 22.93], [4.1, 5.78, 22.98], [1.31, 6.52, 23.28], [-2.68, 3.7, 23.3], [1.25, 8.27, 24.15], [-2.59, 5.47, 24.25], [2.48, 7.27, 25.36], [-4.14, 4.59, 25.25], [1.89, 2.24, 39.09], [-0.25, 1.15, 39.09], [-4.0, 6.06, 37.4], [0.28, 2.78, 37.39], [-0.25, 1.14, 35.58], [1.89, 2.24, 35.57], [0.28, 2.78, 33.79], [-4.0, 6.06, 33.79], [1.89, 2.24, 31.98], [-0.25, 1.14, 31.98], [-4.0, 6.08, 30.17], [0.29, 2.8, 30.17], [-0.2, 1.13, 28.4], [1.9, 2.33, 28.31], [0.33, 3.19, 26.53], [-4.16, 6.44, 26.4], [-0.25, 6.6, 39.09], [-2.39, 5.51, 39.09], [-0.79, 4.97, 37.4], [-1.86, 7.15, 37.39], [-2.39, 5.51, 35.58], [-0.25, 6.6, 35.57], [-1.86, 7.15, 33.79], [-0.79, 4.97, 33.79], [-0.25, 6.6, 31.98], [-2.39, 5.51, 31.98], [-0.83, 4.96, 30.18], [-1.88, 7.16, 30.16], [-2.5, 5.56, 28.38], [-0.3, 6.53, 28.43], [-1.88, 7.23, 26.42], [-1.14, 5.02, 26.56], [0.82, 9.88, 39.09], [-1.32, 8.79, 39.09], [0.28, 8.24, 37.4], [4.57, 4.97, 37.39], [-1.32, 8.79, 35.58], [0.82, 9.88, 35.57], [4.57, 4.97, 33.79], [0.28, 8.24, 33.79], [0.82, 9.88, 31.98], [-1.32, 8.79, 31.98], [0.27, 8.22, 30.18], [4.59, 4.97, 30.17], [-1.32, 8.8, 28.4], [0.85, 9.83, 28.4], [-0.36, 10.19, 26.45], [0.2, 8.02, 26.74], [-1.32, 3.33, 39.09], [1.89, 7.7, 39.09], [3.5, 7.15, 37.4], [-2.93, 3.88, 37.39], [1.89, 7.7, 35.58], [-1.32, 3.33, 35.57], [-2.93, 3.87, 33.79], [3.5, 7.15, 33.79], [-1.32, 3.33, 31.98], [1.89, 7.7, 31.98], [3.52, 7.14, 30.18], [-2.93, 3.87, 30.18], [1.91, 7.65, 28.45], [-1.33, 3.31, 28.35], [-2.95, 3.54, 26.5], [-1.33, 1.42, 26.33], [2.96, 5.51, 39.09], [0.82, 4.42, 39.09], [2.43, 3.87, 37.4], [1.35, 6.06, 37.39], [0.82, 4.42, 35.58], [2.96, 5.51, 35.57], [1.35, 6.06, 33.79], [2.42, 3.87, 33.79], [2.96, 5.51, 31.98], [0.82, 4.42, 31.98], [2.43, 3.89, 30.17], [1.36, 6.05, 30.19], [0.83, 4.46, 28.42], [3.0, 5.54, 28.37], [1.34, 6.05, 26.56], [2.76, 4.09, 26.48]], "relaxed_positions_A": [[4.09, 4.95, 6.99], [-0.08, 7.68, 6.99], [-1.13, 6.46, 7.98], [-0.22, 9.19, 7.98], [0.07, 0.15, 8.97], [-1.41, 8.34, 8.97], [1.33, 3.52, 9.23], [-2.67, 6.24, 9.23], [1.42, 5.18, 10.26], [-2.76, 7.91, 10.26], [2.69, 4.19, 11.23], [1.33, 1.46, 11.22], [-1.36, 7.58, 11.61], [0.02, 10.31, 11.61], [-1.34, 9.29, 12.57], [0.0, 6.56, 12.57], [0.0, 8.29, 13.54], [-1.34, 5.56, 13.54], [-4.01, 6.25, 13.93], [2.68, 3.52, 13.93], [1.34, 2.52, 14.9], [2.68, 5.25, 14.9], [-2.68, 6.98, 15.88], [1.34, 4.25, 15.88], [4.01, 4.94, 16.26], [0.0, 7.67, 16.26], [-1.34, 6.67, 17.24], [0.0, 9.4, 17.24], [0.0, 5.67, 18.21], [-1.34, 8.4, 18.21], [1.34, 3.62, 18.6], [-2.68, 6.35, 18.6], [1.34, 5.35, 19.57], [-2.68, 8.08, 19.57], [2.71, 4.37, 20.51], [1.36, 1.62, 20.56], [-1.35, 7.77, 20.95], [0.01, 10.51, 20.95], [-1.33, 9.55, 21.86], [-0.04, 6.75, 21.86], [-0.13, 8.5, 22.93], [-1.26, 5.67, 22.88], [-3.98, 6.42, 23.28], [2.6, 3.9, 23.14], [1.54, 2.67, 24.12], [2.63, 5.51, 24.16], [-2.12, 7.29, 24.68], [1.29, 4.41, 25.3], [-1.26, 4.95, 6.99], [-0.08, 2.22, 6.99], [4.23, 6.46, 7.98], [-0.22, 3.73, 7.98], [0.07, 5.61, 8.97], [-1.41, 2.88, 8.97], [1.33, 8.97, 9.23], [2.68, 6.24, 9.23], [-3.93, 5.18, 10.26], [2.59, 7.91, 10.26], [-2.67, 4.19, 11.23], [1.33, 6.92, 11.22], [-1.36, 2.12, 11.61], [0.02, 4.85, 11.61], [-1.34, 3.83, 12.57], [0.0, 1.1, 12.57], [0.0, 2.83, 13.54], [4.01, 5.56, 13.54], [1.34, 6.25, 13.93], [-2.68, 3.52, 13.93], [1.34, 7.98, 14.9], [-2.68, 5.25, 14.9], [2.68, 6.98, 15.88], [-4.01, 4.25, 15.88], [-1.34, 4.94, 16.26], [0.0, 2.21, 16.26], [4.01, 6.67, 17.24], [0.0, 3.94, 17.24], [0.0, 0.21, 18.21], [-1.34, 2.94, 18.21], [1.34, 9.08, 18.6], [2.68, 6.35, 18.6], [-4.01, 5.35, 19.57], [2.68, 8.08, 19.57], [-2.68, 4.33, 20.57], [1.34, 7.07, 20.57], [-1.34, 2.28, 20.95], [0.0, 5.01, 20.93], [-1.33, 3.99, 21.9], [0.02, 1.34, 21.93], [0.01, 3.01, 22.94], [4.1, 5.79, 22.98], [1.27, 6.5, 23.31], [-2.69, 3.7, 23.33], [1.22, 8.24, 24.18], [-2.6, 5.44, 24.21], [2.52, 7.29, 25.36], [-4.14, 4.66, 25.27], [1.89, 2.24, 39.13], [-0.25, 1.15, 39.13], [-4.0, 6.06, 37.44], [0.28, 2.78, 37.43], [-0.25, 1.14, 35.62], [1.89, 2.24, 35.62], [0.28, 2.78, 33.83], [-4.0, 6.06, 33.83], [1.89, 2.24, 32.02], [-0.25, 1.14, 32.02], [-4.0, 6.08, 30.22], [0.29, 2.79, 30.2], [-0.2, 1.13, 28.43], [1.88, 2.33, 28.33], [0.3, 3.2, 26.55], [-4.17, 6.46, 26.4], [-0.25, 6.6, 39.13], [-2.39, 5.51, 39.13], [-0.79, 4.97, 37.44], [-1.86, 7.15, 37.43], [-2.39, 5.51, 35.62], [-0.25, 6.6, 35.62], [-1.86, 7.15, 33.83], [-0.79, 4.97, 33.83], [-0.25, 6.6, 32.02], [-2.39, 5.51, 32.02], [-0.82, 4.97, 30.22], [-1.88, 7.17, 30.18], [-2.5, 5.54, 28.42], [-0.3, 6.55, 28.44], [-1.89, 7.23, 26.48], [-1.13, 5.04, 26.59], [0.82, 9.88, 39.13], [-1.32, 8.79, 39.13], [0.28, 8.24, 37.44], [4.57, 4.97, 37.43], [-1.32, 8.79, 35.62], [0.82, 9.88, 35.62], [4.57, 4.97, 33.83], [0.28, 8.24, 33.83], [0.82, 9.88, 32.02], [-1.32, 8.79, 32.02], [0.27, 8.23, 30.23], [4.58, 4.96, 30.2], [-1.32, 8.8, 28.41], [0.83, 9.83, 28.42], [-0.34, 10.18, 26.47], [0.2, 8.02, 26.71], [-1.32, 3.33, 39.13], [1.89, 7.7, 39.13], [3.49, 7.15, 37.44], [-2.93, 3.88, 37.43], [1.89, 7.7, 35.62], [-1.32, 3.33, 35.62], [-2.93, 3.87, 33.83], [3.49, 7.15, 33.83], [-1.32, 3.33, 32.02], [1.89, 7.7, 32.02], [3.52, 7.13, 30.22], [-2.93, 3.86, 30.22], [1.9, 7.66, 28.46], [-1.34, 3.32, 28.39], [-2.95, 3.57, 26.57], [-1.34, 1.44, 26.39], [2.96, 5.51, 39.13], [0.82, 4.42, 39.13], [2.42, 3.87, 37.44], [1.35, 6.06, 37.43], [0.82, 4.42, 35.62], [2.96, 5.51, 35.62], [1.35, 6.06, 33.83], [2.42, 3.87, 33.83], [2.96, 5.51, 32.02], [0.82, 4.42, 32.02], [2.43, 3.88, 30.21], [1.36, 6.05, 30.22], [0.82, 4.46, 28.44], [2.99, 5.54, 28.4], [1.36, 6.05, 26.58], [2.75, 4.08, 26.51]], "largest_force_eV_per_A": 0.055}, "notes_on_the_results": {"warnings": ["The Fermi level has reached r²SCAN's own conduction band, whose carriers hold it back, so the barriers are less sure. The edges are read just behind the relaxed atoms."]}, "run_times": ["structure search with the learned potential PET-MAD and D3 (176 atoms): 308 s on 16 vCPUs (AMD EPYC).", "r²SCAN+rVV10 potentials and edges of a bulk crystal in our DFT code (6 atoms): 7 s on 16 vCPUs (Intel Xeon).", "HSE06 band edges of a bulk crystal in our DFT code (6 atoms): 8 s on 16 vCPUs (AMD EPYC).", "r²SCAN+rVV10 relaxation of a slab in our DFT code, 5 runs (80 to 176 atoms): 37 to 354 s each on 16 vCPUs (AMD EPYC, Intel Xeon).", "r²SCAN+rVV10 single point of a slab in our DFT code, 5 runs (80 to 176 atoms): 46 to 1,023 s each on 16 vCPUs (AMD EPYC, Intel Xeon)."]}